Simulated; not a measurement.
{"material": "amorphous Si₆₄La₃₆ oxide", "family": "silicate, aluminate and oxynitride glasses", "design": {"Al": 0, "Mg": 0, "Sr": 0, "La": 36, "Y": 0, "Sc": 0, "Ta": 0, "Ti": 0, "nitrogen": 0}, "nominal_atomic_percent": {"Si": 22.7, "La": 12.77, "O": 64.54}, "method": "One small cell of this glass, which a learned potential quenched from the melt. r²SCAN in the DFT code relaxed the atoms without spin, in a cell whose volume the potential had set, and HSE06 was run on the result. A gap lies between a cell's highest filled and lowest empty levels at Γ, so tail and defect states count. The formation energy is from the elements' crystals and O₂ and N₂ molecules, with no correction. The quench is many orders of magnitude faster than any real melt's, and the glass has no hydrogen or pores, so a deposited film may be denser or lighter. This composition may crystallise or unmix when it is really melted.", "check_against_measurements": "None of these values has been checked against measurements.", "atoms_in_the_cell": {"La": 10, "O": 51, "Si": 18}, "shows_crystalline_order": false, "formation_energy_ev_per_atom": -3.207, "r2scan_gap_ev": 4.215, "hse06_gap_ev": 5.545, "relaxation": {"converged": true, "steps": 7, "energy_change_ev": -0.138, "largest_force_left_ev_per_angstrom": 0.058}, "structure_from_the_learned_potential": {"cubic_cell_side_angstrom": 10.556, "positions_angstrom": {"La": [[7.986, 5.859, 4.092], [10.258, 3.664, 9.804], [6.394, 5.157, 0.228], [4.525, 8.834, 9.021], [9.747, 9.266, 3.712], [7.8, 8.964, 0.478], [7.756, 0.923, 8.186], [5.373, 3.261, 5.201], [1.194, 9.82, 7.835], [6.382, 9.775, 4.862]], "O": [[5.605, 6.411, 8.887], [9.426, 9.566, 9.035], [9.095, 10.457, 1.641], [4.715, 3.711, 0.579], [0.252, 1.858, 1.226], [10.089, 1.691, 7.629], [7.796, 3.47, 4.541], [7.879, 7.485, 8.495], [6.893, 2.985, 7.218], [7.142, 5.614, 6.784], [3.727, 2.803, 7.418], [6.466, 10.068, 9.449], [5.823, 7.356, 1.043], [0.289, 5.654, 2.517], [5.522, 5.356, 3.757], [9.547, 7.798, 1.626], [0.838, 8.901, 5.541], [5.865, 8.096, 6.872], [4.635, 7.869, 3.514], [8.299, 5.504, 1.723], [8.304, 9.539, 6.709], [2.477, 3.337, 9.697], [6.176, 9.627, 2.274], [8.719, 1.84, 10.297], [0.573, 2.737, 5.292], [1.474, 10.029, 1.653], [1.492, 6.287, 6.169], [2.397, 0.97, 6.054], [2.083, 8.967, 9.849], [3.206, 2.938, 4.548], [9.338, 4.106, 6.851], [8.02, 4.43, 9.091], [8.543, 0.699, 4.442], [3.847, 9.023, 1.169], [2.266, 4.557, 1.305], [1.483, 1.125, 3.521], [10.21, 7.674, 7.417], [10.257, 5.725, 10.519], [3.152, 5.331, 7.957], [5.14, 0.841, 6.389], [6.231, 1.569, 3.851], [4.066, 6.238, 5.678], [2.953, 7.991, 7.468], [2.857, 5.948, 3.416], [7.743, 8.204, 4.025], [9.881, 6.899, 4.838], [1.936, 7.308, 1.408], [1.149, 3.69, 7.654], [8.399, 2.346, 2.304], [3.346, 0.256, 8.3], [2.814, 1.904, 1.307]], "Si": [[9.181, 1.436, 1.232], [10.513, 2.968, 6.748], [9.744, 6.213, 1.397], [2.692, 3.818, 8.165], [2.948, 6.524, 6.837], [7.807, 2.009, 3.804], [5.13, 8.452, 2.031], [3.17, 3.37, 0.655], [1.96, 1.998, 4.812], [6.539, 6.903, 7.685], [1.862, 5.868, 2.166], [8.905, 8.578, 7.854], [1.553, 1.094, 1.906], [0.354, 7.393, 5.935], [3.728, 1.17, 7.05], [2.242, 8.802, 0.866], [4.286, 6.34, 4.064], [7.826, 4.259, 7.496]]}}, "structure_relaxed_by_dft": {"cubic_cell_side_angstrom": 10.556, "positions_angstrom": {"La": [[7.976, 5.874, 4.115], [10.244, 3.738, 9.79], [6.382, 5.19, 0.248], [4.537, 8.799, 9.033], [9.765, 9.268, 3.737], [7.814, 8.964, 0.502], [7.768, 0.867, 8.194], [5.379, 3.248, 5.214], [1.157, 9.845, 7.833], [6.378, 9.769, 4.821]], "O": [[5.607, 6.403, 8.888], [9.412, 9.549, 9.065], [9.089, 10.484, 1.649], [4.718, 3.721, 0.59], [0.235, 1.896, 1.242], [10.159, 1.576, 7.592], [7.805, 3.47, 4.55], [7.885, 7.457, 8.517], [6.89, 2.954, 7.239], [7.16, 5.579, 6.791], [3.728, 2.766, 7.404], [6.479, 10.016, 9.434], [5.832, 7.391, 1.016], [0.285, 5.648, 2.527], [5.534, 5.354, 3.759], [9.603, 7.826, 1.667], [0.869, 8.894, 5.573], [5.904, 8.064, 6.844], [4.629, 7.851, 3.475], [8.299, 5.552, 1.716], [8.324, 9.509, 6.729], [2.498, 3.353, 9.688], [6.128, 9.658, 2.281], [8.734, 1.869, 10.285], [0.548, 2.733, 5.28], [1.503, 10.086, 1.603], [1.489, 6.262, 6.153], [2.362, 0.978, 6.042], [2.06, 8.916, 9.84], [3.172, 2.963, 4.515], [9.353, 4.025, 6.961], [8.002, 4.447, 9.121], [8.537, 0.697, 4.42], [3.846, 9.015, 1.125], [2.279, 4.623, 1.262], [1.457, 1.133, 3.514], [10.247, 7.686, 7.455], [10.273, 5.775, 10.525], [3.174, 5.291, 7.898], [5.102, 0.823, 6.35], [6.222, 1.588, 3.884], [4.072, 6.261, 5.657], [2.972, 7.964, 7.463], [2.863, 5.919, 3.414], [7.742, 8.208, 3.974], [9.861, 6.941, 4.881], [1.909, 7.361, 1.474], [1.16, 3.635, 7.659], [8.358, 2.366, 2.291], [3.315, 0.243, 8.295], [2.799, 1.97, 1.323]], "Si": [[9.164, 1.458, 1.23], [10.528, 2.9, 6.763], [9.753, 6.248, 1.416], [2.705, 3.784, 8.139], [2.947, 6.513, 6.812], [7.798, 2.018, 3.806], [5.121, 8.465, 2.01], [3.176, 3.413, 0.646], [1.946, 2.019, 4.796], [6.562, 6.885, 7.682], [1.85, 5.889, 2.176], [8.911, 8.55, 7.884], [1.542, 1.137, 1.899], [0.36, 7.4, 5.962], [3.702, 1.138, 7.031], [2.239, 8.822, 0.853], [4.291, 6.332, 4.047], [7.811, 4.226, 7.531]]}}, "run_times": ["a learned potential's quench at 7 K/ps in LAMMPS, 4 melts to a run, 4 runs (398 to 403 atoms): 2,760 to 3,183 s each on 4 vCPUs (AMD EPYC, Intel Xeon).", "a learned potential's quench of 6 small cells in LAMMPS (79 atoms): 180 s on 4 vCPUs (Intel Xeon).", "r²SCAN relaxation, 6 runs (79 atoms): 43 to 125 s each on 16 vCPUs (AMD EPYC, Intel Xeon).", "r²SCAN single point, 6 runs (79 atoms): 5 to 10 s each on 16 vCPUs (AMD EPYC, Intel Xeon).", "HSE06 single point, 6 runs (79 atoms): 12 to 37 s each on 16 vCPUs (AMD EPYC, Intel Xeon)."]}